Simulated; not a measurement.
{"series": "Adsorption of the hydrides of C, N, O and F on a free monolayer of MoS₂, with one top S in 16 missing", "what_changes": "the element", "about": "These values are gathered from the members' own records, and the series may have further members that aren't given here. A pair of members is compared in the methods that have both. The methods disagree on it if two put it in opposite orders, each by more than any stated margin, and it's otherwise too close to tell if one is within that margin. Signs are counted likewise. A percentage is null where the mean size is within the margin. Agreement between methods doesn't show that they're right.", "quantities": [{"quantity": "adsorption energy, in eV", "methods_and_checks": ["Plane-wave PAW DFT, with one adsorbate in a periodic slab's cell. A learned potential proposed the poses, r²SCAN+rVV10 relaxed the best, and the other functionals took its lowest structure, which they relaxed again on metals and left as it was elsewhere, so another form may be lower in them. Each value is for the lowest structure found in which the adsorbate stays whole, counted from the clean slab and the free adsorbate, and is negative for binding. A member that reacted in every start, or in effect in its lowest structure, is missing. Reactions weren't searched for and no barrier was calculated, so a member with no remark on a lower product may be only metastable too. Members can also differ in their cell, as each one's coverage shows, and unlike surfaces in their slab's thickness and in how fully they're ended."], "members": [{"member": "CH4", "note": "0.7 per nm²; no bond to the surface; its class is unchecked against measurements", "r²SCAN+rVV10": -0.17, "rev-vdW-DF2": -0.16, "RPBE-D3": -0.2, "HSE06-D3": -0.24, "ωB97M-V": -0.21}, {"member": "NH3", "note": "0.7 per nm²; N bonded to the surface's Mo at 2.38 Å, hydrogen-bonded; its class is unchecked against measurements", "r²SCAN+rVV10": -0.28, "rev-vdW-DF2": -0.23, "RPBE-D3": -0.15, "HSE06-D3": -0.42, "ωB97M-V": -0.38}, {"member": "H2O", "note": "0.7 per nm²; no bond to the surface; its class is unchecked against measurements", "r²SCAN+rVV10": -0.22, "rev-vdW-DF2": -0.18, "RPBE-D3": -0.18, "HSE06-D3": -0.21, "ωB97M-V": -0.22}, {"member": "HF", "note": "0.7 per nm²; no bond to the surface; its class is unchecked against measurements", "r²SCAN+rVV10": -0.23, "rev-vdW-DF2": -0.19, "RPBE-D3": -0.24, "HSE06-D3": -0.22, "ωB97M-V": -0.25}], "agreement": {"margin": 0.05, "all methods": {"on_each_member's_sign": {"agree": 4, "disagree": 0}, "on_each_pair's_order": {"agree": 0, "disagree": 1, "too_close_to_tell": 5}}, "rev-vdW-DF2 against r²SCAN+rVV10": {"on_each_member's_sign": {"agree": 4, "disagree": 0}, "on_each_pair's_order": {"agree": 1, "disagree": 0, "too_close_to_tell": 5}, "mean_difference": 0.035, "mean_absolute_difference_as_percent_of_the_mean_size": 15.6, "mean_absolute_difference_in_changes_between_members_as_percent_of_their_mean_size": 35.3}, "RPBE-D3 against r²SCAN+rVV10": {"on_each_member's_sign": {"agree": 4, "disagree": 0}, "on_each_pair's_order": {"agree": 0, "disagree": 0, "too_close_to_tell": 6}, "mean_difference": 0.0325, "mean_absolute_difference_as_percent_of_the_mean_size": 23.3, "mean_absolute_difference_in_changes_between_members_as_percent_of_their_mean_size": 155.9}, "HSE06-D3 against r²SCAN+rVV10": {"on_each_member's_sign": {"agree": 4, "disagree": 0}, "on_each_pair's_order": {"agree": 2, "disagree": 0, "too_close_to_tell": 4}, "mean_difference": -0.0475, "mean_absolute_difference_as_percent_of_the_mean_size": 25.6, "mean_absolute_difference_in_changes_between_members_as_percent_of_their_mean_size": 155.9}, "ωB97M-V against r²SCAN+rVV10": {"on_each_member's_sign": {"agree": 4, "disagree": 0}, "on_each_pair's_order": {"agree": 2, "disagree": 0, "too_close_to_tell": 4}, "mean_difference": -0.04, "mean_absolute_difference_as_percent_of_the_mean_size": 17.8, "mean_absolute_difference_in_changes_between_members_as_percent_of_their_mean_size": 94.1}}}]}